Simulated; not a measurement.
{"formula": "FrTl4F5", "space_group": "C2/m", "property": "orbital make-up of the electronic states", "method": {"name": "r²SCAN, with Löwdin's projections of the states", "program": "our DFT code", "known_error": "In our tests on 61 crystals, our DFT code and VASP agreed within 0.05 eV on a centre and 1 point on a share nine times in ten, but another choice of orbitals often changes a share by 10 to 60% of itself, and typically moves a centre by 0.1 eV, or by 0.3 for an early metal's d and 0.7 for a metal's p."}, "notes": ["Our DFT code projects the states on free atoms' orbitals, made orthogonal by Löwdin's method, and our own script averages over energy, so counts and shares are approximate.", "A shell's centre is the mean energy of the middle 80% of its filled states, over all its element's atoms, and its marks are the means around their 10% and 90% points. Its count includes its share of the bonds, so a formally empty shell has one too.", "What a shell has below the lowest energy that is counted, as in the 2s bands of N, O and F, is left out, so its count can be short.", "Energies are from the valence-band top, and states are counted down to −12 eV, or −17 for Tl 6s. A shell may have gaps between its marks, so its centre is a mean and needn't be a level. Weight in a distant band can pull a mark far out, and the centre too.", "The shares of the highest filled and the lowest empty state are means over any states that are degenerate with them. Those within 0.3 eV can differ, since a flatter band nearby can outweigh that state.", "The rest of the states lies in shells that aren't named, such as most elements' outer s, or in no orbital, as between the atoms. Most metals' empty p shells aren't projected on, so their neighbours' counts and shares take in part of that weight.", "These states are calculated without spin–orbit coupling, which would split Tl 6p.", "The remaining notes are on the crystal's structure and ground state.", "Nearly all the compounds of Fr from which the hull is built are copies of like elements' compounds, so a missing competing phase is likelier than usual.", "Without spin–orbit coupling, the gap in r²SCAN of a halide of Tl or Pb is typically about 10% too narrow.", "With spin–orbit coupling a gap in r²SCAN is usually too narrow, so it needn't be nearer the real one than the gap without."], "structure": {"cell": {"a": 13.44, "b": 4.014, "c": 9.852, "beta": 119.2}, "sites": [["Fr", "2a", 0, 0, 0], ["Tl", "4i", 0.1934, 0, 0.7937], ["Tl", "4i", 0.3948, 0, 0.585], ["F", "2c", 0, 0, 0.5], ["F", "4i", 0.2087, 0, 0.3319], ["F", "4i", 0.3718, 0, 0.0887]], "relaxed_in": "r²SCAN", "starting_structure": "a guess, made by putting other elements into another crystal's structure, with its cell estimated from like compounds, by learned potentials and a fit to DFT's volumes"}, "values": {"filled_shells": {"Tl 6s": {"electrons_per_atom": 1.8, "centre_eV": -2.76, "lower_mark_eV": -4.6, "upper_mark_eV": -0.3}, "Tl 6p": {"electrons_per_atom": 0.5, "centre_eV": -3.04, "lower_mark_eV": -5.3, "upper_mark_eV": -1.2}, "F 2p": {"electrons_per_atom": 5.7, "centre_eV": -2.38, "lower_mark_eV": -3.9, "upper_mark_eV": -0.9}}, "shares_within_0.3_eV_of_the_valence_band_top_percent": {"F 2p": 54, "Tl 6s": 42, "Tl 6p": 2, "the rest": 1}, "shares_within_0.3_eV_of_the_conduction_band_bottom_percent": {"Tl 6p": 79, "F 2p": 4, "Tl 6s": 3, "the rest": 14}, "shares_of_the_highest_filled_state_percent": {"F 2p": 55, "Tl 6s": 43, "Tl 6p": 1, "the rest": 1}, "shares_of_the_lowest_empty_state_percent": {"Tl 6p": 83, "F 2p": 5, "the rest": 12}}, "ground_state": {"method": "r²SCAN", "program": "our DFT code", "energy_above_hull_meV_per_atom": 53, "magnetic_order": "none"}, "run_times": {"this_property": ["Our DFT code, r²SCAN single point with density of states (10 atoms, 7×7×7 k-mesh, 15×15×15 k-mesh for the density of states): 3.0 min on 16 vCPUs (Intel Xeon)."]}}